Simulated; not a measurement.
{"material": "P6₃/mmc Zr(10-11) on R-3m CaGa₂As₂(10-14)", "family": "metals on semiconductors and insulators", "design": {"substrate": "CaGa2As2", "film": "Zr", "fit": 1}, "method": "Our DFT code. r²SCAN+rVV10 with PAW at 480 eV and a dipole correction, on two stoichiometric slabs that meet at one interface, in vacuum. A metal's slab is about 12 Å thick, and another's about 18 to 22 Å, or less in the densest crystals. The learned potential PET-MAD, with D3, thins the strained film, relaxes each slab's far face, and searches the placings of a few stored endings. It moves a magnetic metal, and some other magnets, only as a whole, and those thin as a usual metal does. For up to three pairs of endings, DFT then relaxes up to 6 Å on each side of the interface, with the rest of the film rigid, and the same atoms of each slab alone. The values are those of the pair with the highest work of separation less the cost of its two cuts, which is the potential's less what the bare slabs gain in DFT. Band edges are the unstrained bulk crystals' in HSE06, plus spin–orbit shifts from r²SCAN in VASP where an element is as heavy as Cu (in a magnet, only with Se, Br, Te or I). They are lined up by the atoms' potentials in each slab's middle, and followed to the interface along any field there. Where a metal's carriers enter r²SCAN's own bands, they are read just behind the relaxed atoms. The crystals were relaxed once beforehand in VASP's r²SCAN+rVV10, and PET-MAD ranked their faces.", "check_against_measurements": {"summary": "The barriers were compared with published measurements on 249 pairs, whatever face was measured and with a pair's two barriers related by its measured gap, and were 0.45 eV off for electrons and 0.53 for holes (root mean square), with the largest misses on wide gaps. Their differences between two substrates under one metal beat predicting none, though for electrons only narrowly without the gaps of over 5 eV, but those between two metals on one substrate didn't: they were 0.44 eV off against 0.38, though 70% of those measured at 0.2 eV or more had the right sign. The works were compared with those of 62 pairs, mostly from liquid drops on ceramics or glass and then raised by 28% (the median by which the solid metals' calculated surface energies exceed their liquids' measured surface tensions), and were 0.76 J/m² too high on average, most of all on nitrides, SiC and diamond, and their differences were worse than predicting none (1.04 against 0.54 J/m²). The dipole is unchecked. Where two metals' barriers were calculated to differ by 0.65 eV or more, the measured difference was typically a third of that, so a ranking of metals is the calculation's, and may not hold in real contacts. The 25 electron barriers that were calculated at 0.6 eV or less, with 1.5 eV or more for holes, were 0.5 eV too low on average. About a fifth of the library was added after this comparison: most of its magnets, ordered alloys and semimetals, every crystal of over 24 atoms, and those with Pr, Nd or a noble gas. Eleven electron barriers with those metals, seven of them Cr's, were then 0.77 eV off, or 0.43 without Cr on BN, which was 2.2 eV too low. Three more were stopped unfinished.", "properties": {"electron barrier": {"bar": "missed, with an error in a change of substrate of 0.63 eV, against a bar of 0.40 and 1.31 for predicting no change", "least_change_taken_as_resolved": "0.65 eV"}, "hole barrier": {"bar": "missed, with an error in a change of substrate of 0.80 eV, against a bar of 0.40 and 1.71 for predicting no change", "least_change_taken_as_resolved": "0.8 eV"}}, "failed": {"a barrier's change between two metals on one substrate": "an error of 0.44 eV, against a bar of 0.40 and 0.38 for predicting no change", "work of separation": "an error in a change of 1.04 J/m², against a bar of 0.45 and 0.54 for predicting no change"}}, "known_limit": "Against measurements of liquid metals on crystals with a gap, this method's works of separation did worse than predicting no change. They are those of ideal, clean faces, and can be many times the measured ones, above all on diamond, SiC and nitrides. Our DFT code often warns that a k-mesh, which is shifted off Γ, lacks the crystal's symmetry. For 107 bulk crystals with that warning, the HSE06 gaps were within 0.1 eV of VASP's. Its effect on the slabs is untested.", "no_result": "In the learned potential PET-MAD the two crystals' atoms mix at once, so the search found no abrupt interface.", "run_times": ["HSE06 band edges of a bulk crystal in our DFT code (5 atoms): 18 s on 16 vCPUs (AMD EPYC).", "r²SCAN+rVV10 potentials and edges of a bulk crystal in our DFT code (5 atoms): 6 s on 16 vCPUs (AMD EPYC)."]}